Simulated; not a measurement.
{"series": "Adsorption of single atoms on a free monolayer of MoSe₂", "what_changes": "the element", "about": "These values are gathered from the members' own records, and the series may have further members that aren't given here. A pair of members is compared in the methods that have both. The methods disagree on it if two put it in opposite orders, each by more than any stated margin, and it's otherwise too close to tell if one is within that margin. Signs are counted likewise. A percentage is null where the mean size is within the margin. Agreement between methods doesn't show that they're right.", "quantities": [{"quantity": "adsorption energy, in eV", "methods_and_checks": ["Plane-wave PAW DFT, with one adsorbate in a periodic slab's cell. A learned potential proposed the poses, r²SCAN+rVV10 relaxed the best, and the other functionals took its lowest structure, which they relaxed again on metals and left as it was elsewhere, so another form may be lower in them. Each value is for the lowest structure found in which the adsorbate stays whole, counted from the clean slab and the free adsorbate, and is negative for binding. A member that reacted in every start, or in effect in its lowest structure, is missing. Reactions weren't searched for and no barrier was calculated, so a member with no remark on a lower product may be only metastable too. Members can also differ in their cell, as each one's coverage shows, and unlike surfaces in their slab's thickness and in how fully they're ended."], "members": [{"member": "H", "note": "0.7 per nm²; H bonded to the surface's Mo at 1.86 Å, reaching below the outermost atoms; its class is unchecked against measurements", "r²SCAN+rVV10": -1.06, "rev-vdW-DF2": -1.12, "RPBE-D3": -0.97, "HSE06-D3": -1.1, "ωB97M-V": -1.2}, {"member": "N", "note": "0.7 per nm²; N bonded to the surface's Mo at 2.01 Å, reaching below the outermost atoms; the search also met a lower product of a reaction, at -2.74 eV in r²SCAN+rVV10; its class is unchecked against measurements", "r²SCAN+rVV10": -1.88, "rev-vdW-DF2": -2.42, "RPBE-D3": -1.84, "HSE06-D3": -1.81, "ωB97M-V": -1.61}, {"member": "O", "note": "0.7 per nm²; O bonded to the surface's Mo at 1.98 Å, reaching below the outermost atoms; its class is unchecked against measurements", "r²SCAN+rVV10": -2.74, "rev-vdW-DF2": -3.13, "RPBE-D3": -2.28, "HSE06-D3": -2.29, "ωB97M-V": -2.38}, {"member": "F", "note": "0.7 per nm²; F bonded to the surface's Se at 1.98 Å; its class is unchecked against measurements", "r²SCAN+rVV10": -1.58, "rev-vdW-DF2": -1.93, "RPBE-D3": -1.67, "HSE06-D3": -1.34, "ωB97M-V": -1.25}, {"member": "Cl", "note": "0.7 per nm²; Cl bonded to the surface's Se at 2.53 Å; its class is unchecked against measurements", "r²SCAN+rVV10": -1.01, "rev-vdW-DF2": -1.15, "RPBE-D3": -1.06, "HSE06-D3": -0.99, "ωB97M-V": -0.64}], "agreement": {"margin": 0.05, "all methods": {"on_each_member's_sign": {"agree": 5, "disagree": 0}, "on_each_pair's_order": {"agree": 8, "disagree": 1, "too_close_to_tell": 1}}, "rev-vdW-DF2 against r²SCAN+rVV10": {"on_each_member's_sign": {"agree": 5, "disagree": 0}, "on_each_pair's_order": {"agree": 9, "disagree": 0, "too_close_to_tell": 1}, "mean_difference": -0.296, "mean_absolute_difference_as_percent_of_the_mean_size": 17.9, "mean_absolute_difference_in_changes_between_members_as_percent_of_their_mean_size": 28.3}, "RPBE-D3 against r²SCAN+rVV10": {"on_each_member's_sign": {"agree": 5, "disagree": 0}, "on_each_pair's_order": {"agree": 9, "disagree": 0, "too_close_to_tell": 1}, "mean_difference": 0.09, "mean_absolute_difference_as_percent_of_the_mean_size": 8.8, "mean_absolute_difference_in_changes_between_members_as_percent_of_their_mean_size": 29.0}, "HSE06-D3 against r²SCAN+rVV10": {"on_each_member's_sign": {"agree": 5, "disagree": 0}, "on_each_pair's_order": {"agree": 9, "disagree": 0, "too_close_to_tell": 1}, "mean_difference": 0.148, "mean_absolute_difference_as_percent_of_the_mean_size": 9.9, "mean_absolute_difference_in_changes_between_members_as_percent_of_their_mean_size": 28.0}, "ωB97M-V against r²SCAN+rVV10": {"on_each_member's_sign": {"agree": 5, "disagree": 0}, "on_each_pair's_order": {"agree": 8, "disagree": 0, "too_close_to_tell": 2}, "mean_difference": 0.238, "mean_absolute_difference_as_percent_of_the_mean_size": 17.8, "mean_absolute_difference_in_changes_between_members_as_percent_of_their_mean_size": 25.9}}}]}